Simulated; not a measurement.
{"formula": "RaSrCl4", "space_group": "P4/mmm", "property": "effective masses", "method": {"name": "r²SCAN+rVV10 without spin–orbit coupling or phonons, as the bare bands' conductivity masses, averaged over each edge's carriers at 300 K", "program": "The DFT code and BoltzTraP2 26.3.1", "known_error": "In our tests against HSE06 with spin–orbit coupling, r²SCAN's mean masses were 8% off for the electrons of 12 semiconductors and 13% off for the holes of nine, which were mostly too light."}, "notes": ["A carrier's mass is the harmonic mean over directions.", "The distance to the next band is the least at one k-point, among the states within 0.1 eV of the edge.", "The remaining notes are on the crystal's structure and ground state.", "Nearly all the compounds of Ra from which the hull is built are copies of like elements' compounds, so a missing competing phase is likelier than usual.", "The gap of a halide in r²SCAN+rVV10 is typically 25 to 35% too narrow, by our tests."], "structure": {"cell": {"a": 5.08, "c": 7.294}, "sites": [["Ra", "1a", 0, 0, 0], ["Sr", "1d", 0.5, 0.5, 0.5], ["Cl", "4i", 0, 0.5, 0.2665]], "relaxed_in": "r²SCAN+rVV10", "starting_structure": "a guess, made by putting other elements into another crystal's structure, with its cell estimated from like compounds, by learned potentials and a fit to DFT's volumes"}, "values": {"electron_mass_mₑ": 0.49, "electron_masses_by_direction_mₑ": {"in the ab plane": 0.5, "along c": 0.47}, "electron_density_of_states_mass_mₑ": 0.48, "effective_density_of_conduction_states_at_300_K_per_cm3": 8.2e+18, "conduction_bottom_at": "Γ", "distance_to_the_next_conduction_band_eV": 0.75, "hole_mass_mₑ": 1.8, "hole_masses_by_direction_mₑ": {"in the ab plane": 1.4, "along c": 4.1}, "hole_density_of_states_mass_mₑ": 4.5, "effective_density_of_valence_states_at_300_K_per_cm3": 2.4e+20, "valence_top_at": "M", "distance_to_the_next_valence_band_eV": 0.0}, "ground_state": {"method": "r²SCAN+rVV10", "program": "dft", "energy_above_hull_meV_per_atom": 31, "magnetic_order": "none"}, "run_times": {"this_property": ["r²SCAN+rVV10 single point with band energies, 2 runs (6 atoms, 64 k-points): 14 s (bands at 39 k-points) and 23 s (bands at 71 k-points) on 4 vCPUs (Intel Xeon).", "r²SCAN+rVV10 single point with band energies, 4 runs (6 atoms, 64 k-points): from 7 s (bands at 247 k-points) to 21 s (bands at 320 k-points) on 16 vCPUs, summing to 52 s.", "BoltzTraP2, band interpolation and Boltzmann transport (6 atoms, 7 bands, 523 irreducible k-points): 14 s on 4 vCPUs (AMD EPYC).", "Together these used 17 vCPU-minutes."]}}